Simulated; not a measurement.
{"formula": "Nb10Si6B", "space_group": "P-31m", "property": "orbital make-up of the electronic states", "method": {"name": "r²SCAN, with Löwdin's projections of the states", "program": "our DFT code", "known_error": "In our tests on 61 crystals, our DFT code and VASP agreed within 0.05 eV on a centre and 1 point on a share nine times in ten, but another choice of orbitals often changes a share by 10 to 60% of itself, and typically moves a centre by 0.1 eV, or by 0.3 for an early metal's d and 0.7 for a metal's p."}, "notes": ["Our DFT code projects the states on free atoms' orbitals, made orthogonal by Löwdin's method, and our own script averages over energy, so counts and shares are approximate.", "A shell's centre is the mean energy of the middle 80% of its filled states, over all its element's atoms, and its marks are the means around their 10% and 90% points. Its count includes its share of the bonds, so a formally empty shell has one too.", "Energies are from the Fermi level, and states are counted down to −17 eV. A shell may have gaps between its marks, so its centre is a mean and needn't be a level. Weight in a distant band can pull a mark far out, and the centre too.", "Densities of states are of both spins, and are converged to about 5%, except beside narrow peaks and in dips. Those at the Fermi level are averaged over about 0.1 eV, so beside a steep edge they take in its tail.", "The rest of the states lies in shells that aren't named, such as most elements' outer s, or in no orbital, as between the atoms. Most metals' empty p shells aren't projected on, so their neighbours' counts and shares take in part of that weight."], "values": {"filled_shells": {"Nb 4d": {"electrons_per_atom": 4.3, "centre_eV": -2.76, "lower_mark_eV": -6.4, "upper_mark_eV": -0.8}, "Si 3p": {"electrons_per_atom": 2.8, "centre_eV": -3.69, "lower_mark_eV": -6.0, "upper_mark_eV": -1.9}, "B 2p": {"electrons_per_atom": 2.4, "centre_eV": -3.11, "lower_mark_eV": -5.4, "upper_mark_eV": -1.6}}, "states_at_the_fermi_level_per_eV_per_atom": 0.39, "mean_states_per_eV_per_atom_in_ranges_from_the_fermi_level": {"−1.5 to 0 eV": 0.42, "−0.3 to 0 eV": 0.28, "0 to 0.3 eV": 0.57, "0 to 1.5 eV": 0.64}, "shares_at_the_fermi_level_percent": {"Nb 4d": 85, "Si 3p": 8, "B 2p": 1, "the rest": 6}, "states_at_the_fermi_level_per_eV_per_atom_of_its_element": {"Nb 4d": 0.57, "Si 3p": 0.084, "B 2p": 0.06}}, "structure": {"cell": {"a": 7.585, "c": 5.269}, "sites": [["Nb", "2c", "1/3", "2/3", 0], ["Nb", "2d", "1/3", "2/3", 0.5], ["Nb", "6k", 0.2459, 0, 0.2497], ["Si", "6k", 0.3971, 0, 0.7448], ["B", "1a", 0, 0, 0]], "relaxed_in": "r²SCAN", "starting_structure": "a guess, made by putting other elements into another crystal's structure, and relaxing or resizing it with learned potentials"}, "ground_state": {"method": "r²SCAN", "program": "our DFT code", "energy_above_hull_meV_per_atom": 0, "magnetic_order": "none"}, "notes_on_the_results": {"notes": ["Within 1.5 eV of the Fermi level the density of states, per eV and atom and averaged over about 0.1 eV, is highest (0.93) at +1.00 eV. Within 1.5 eV of the Fermi level it is lowest (0.26) at −0.20 eV."]}, "run_times": {"this_property": ["Our DFT code, r²SCAN single point with density of states (17 atoms, 252 k-points, 1,300-point k-mesh for the density of states): 27 s on 16 vCPUs (AMD EPYC)."]}}